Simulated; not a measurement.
{"material": "Pbam Y₄C₅(010) on Pnma Ca₂SiO₄(100)", "family": "metals on semiconductors and insulators", "design": {"substrate": "Ca2SiO4", "film": "Y4C5", "fit": 1}, "method": "One abrupt interface between two stoichiometric slabs in vacuum, at 0 K, with the film strained to the substrate. Indices are on the axes of each space group's standard setting. Each crystal was relaxed beforehand in r²SCAN+rVV10 in VASP. The learned potential PET-MAD ranked its faces and endings, and with D3 chose the arrangement, and but for magnetic metals and some other magnets set the film's thinning and inner displacements and each slab's far face, which DFT holds as they are. r²SCAN+rVV10 in our DFT code (PAW, 480 eV, dipole correction) relaxed up to 6 Å on each side of the interface, and the same atoms of each slab alone, for up to three pairs of endings. The values are those of the pair with the highest work of separation less the cost of its two cuts, which is the potential's less what the bare slabs gain in DFT. Band edges are those of the unstrained bulk crystals in HSE06, plus any spin–orbit shift from r²SCAN in VASP, lined up by the atoms' potentials in each slab's middle, and followed to the interface along any field there.", "check_against_measurements": {"summary": "The barriers were compared with published measurements on 249 pairs, whatever face was measured and with a pair's two barriers related by its measured gap, and were 0.45 eV off for electrons and 0.53 for holes (root mean square), with the largest misses on wide gaps. Their differences between two substrates under one metal beat predicting none, though for electrons only narrowly without the gaps of over 5 eV, but those between two metals on one substrate didn't: they were 0.44 eV off against 0.38, though 70% of those measured at 0.2 eV or more had the right sign. The works were compared with those of 62 pairs, mostly from liquid drops on ceramics or glass and then raised by 28% (the median by which the solid metals' calculated surface energies exceed their liquids' measured surface tensions), and were 0.76 J/m² too high on average, most of all on nitrides, SiC and diamond, and their differences were worse than predicting none (1.04 against 0.54 J/m²). The dipole is unchecked. Where two metals' barriers were calculated to differ by 0.65 eV or more, the measured difference was typically a third of that, so a ranking of metals is the calculation's, and may not hold in real contacts. The 25 electron barriers that were calculated at 0.6 eV or less, with 1.5 eV or more for holes, were 0.5 eV too low on average. About a fifth of the library was added after this comparison: most of its magnets, ordered alloys and semimetals, every crystal of over 24 atoms, and those with Pr, Nd or a noble gas. Eleven electron barriers with those metals, seven of them Cr's, were then 0.77 eV off, or 0.43 without Cr on BN, which was 2.2 eV too low. Three more were stopped unfinished.", "properties": {"electron barrier": {"bar": "missed, with an error in a change of substrate of 0.63 eV, against a bar of 0.40 and 1.31 for predicting no change", "least_change_taken_as_resolved": "0.65 eV"}, "hole barrier": {"bar": "missed, with an error in a change of substrate of 0.80 eV, against a bar of 0.40 and 1.71 for predicting no change", "least_change_taken_as_resolved": "0.8 eV"}}, "failed": {"a barrier's change between two metals on one substrate": "an error of 0.44 eV, against a bar of 0.40 and 0.38 for predicting no change", "work of separation": "an error in a change of 1.04 J/m², against a bar of 0.45 and 0.54 for predicting no change"}}, "known_limit": "Against measurements of liquid metals on crystals with a gap, this method's works of separation did worse than predicting no change. They are those of ideal, clean faces, and can be many times the measured ones, above all on diamond, SiC and nitrides.", "warnings": ["Only those faces of Ca₂SiO₄ that have small cells were tried, so it may have one of lower energy.", "Nothing tests how far the two crystals would react in time, or whether this interface could be grown. Other faces, endings or oxygen contents can give very different values."], "caution": "Some of these results are doubtful; see the notes after them.", "substrate": {"formula": "Ca2SiO4", "space_group": "Pnma", "lattice_lengths_A": [11.174, 6.745, 5.072], "face": "(100)", "cells_in_the_ending": 1, "outer_planes_before_relaxing": "Ca, O₂ at 0.6 Å, SiO at 1.4 Å, O at 2.0 Å", "on_the_relaxed_bare_face": "each element's outermost atom lies at a depth of 0.0 Å for Ca, 0.3 Å for O and 1.0 Å for Si", "hse06_gap_eV": 5.93, "r2scan_rvv10_gap_without_spin_orbit_coupling_eV": 4.7, "spin_orbit_coupling_included": false, "bare_ionisation_energy_eV": 5.47, "bare_electron_affinity_eV": -0.46}, "film": {"formula": "Y4C5", "space_group": "Pbam", "lattice_lengths_A": [6.567, 11.939, 3.661], "face": "(010)", "cells_in_the_ending": 1, "outer_planes_before_relaxing": "C, Y at 0.5 Å, C at 0.9 Å, C at 1.3 Å", "on_the_relaxed_bare_face": "each element's outermost atom lies at a depth of 0.0 Å for C and 0.8 Å for Y", "note": "The lattice lengths are the unstrained crystal's, and the bare levels the strained film's.", "bare_work_function_eV": 3.67}, "fit": "4 cells of Y₄C₅(010) on 3 of Ca₂SiO₄(100), with [100] along [010], in 102.6 Å² and 240 atoms; the film is strained by +3.9% and +2.7% in the plane and −1.1% along its normal", "values": {"electron_barrier_eV": 1.08, "hole_barrier_eV": 4.85, "work_of_separation_J_per_m2": 1.47, "shortest_distance_across_A": 2.3, "interface_dipole_eV": 3.05}, "standard_errors": {"electron_barrier_eV": 0.06, "hole_barrier_eV": 0.06, "interface_dipole_eV": 0.06}, "definitions": {"electron_barrier_eV": "The substrate's conduction edge less the Fermi level.", "hole_barrier_eV": "The Fermi level less the substrate's valence edge.", "work_of_separation_J_per_m2": "The energy to part the interface into two relaxed slabs, with the film still strained.", "shortest_distance_across_A": "The shortest distance between an atom of the substrate and one of the film.", "interface_dipole_eV": "How far joining raises the film's levels against the substrate's, from where a common vacuum level puts them.", "standard_errors": "Rough allowances for tied endings, a field in a slab, charge in r²SCAN's bands or a semimetal's gap on the k-mesh. They aren't statistical, and leave out the method's own error."}, "search": ["the learned potential PET-MAD, with D3's dispersion, relaxed 32 placings of 2 pairs of endings, and has a work of separation of 1.55 J/m² for this one", "Ca₂SiO₄ ends, before relaxing and in one cell of its face, in Ca, O₂ at 0.6 Å, SiO at 1.4 Å, O at 2.0 Å", "Y₄C₅ ends, before relaxing and in one cell of its face, in C, Y at 0.5 Å, C at 0.9 Å, C at 1.3 Å"], "other_endings": ["in the same DFT with Y₄C₅ ending in Y, C at 0.5 Å, Y at 1.0 Å, C at 2.4 Å, which ranks 0.09 J/m² behind: electron barrier 0.73 eV, hole barrier 5.20 eV, dipole +2.83 eV and work of separation 1.40 J/m², with a bare work function of 3.10 eV for Y₄C₅ and Y–O nearest across (its joined cell's furthest atom, of C, moved 0.79 Å; less sure, for a field in a slab and a slab that may have changed form)"], "bonding": "shortest distance across 2.30 Å (C–Ca, the film's atom first); contacts within 1.17 times their covalent radii and 0.7 Å of both atoms' shortest: C–Ca 3.9 per nm² at 2.30–2.77 Å, Y–O 7.8 per nm² at 2.36–2.62 Å, Y–Si 2.9 per nm² at 2.99–3.13 Å", "structure": {"cell_A": [[0.0, 6.745, 0.0], [-15.217, 0.0, 0.0], [0.0, 0.0, 46.08]], "symbols": "Ca O O Si O O Ca Ca O O Si O O Ca Ca O O Si O O Ca Ca O O Si O O Ca Ca O O Si O O Ca Ca O O Si O O Ca Ca O O Si O O Ca Ca O O Si O O Ca Ca O O Si O O Ca Ca O O Si O O Ca Ca O O Si O O Ca Ca O O Si O O Ca Ca O O Si O O Ca Ca O O Si O O Ca Ca O O Si O O Ca Ca O O Si O O Ca Ca O O Si O O Ca Ca O O Si O O Ca Ca O O Si O O Ca Ca O O Si O O Ca Ca O O Si O O Ca Ca O O Si O O Ca Ca O O Si O O Ca Ca O O Si O O Ca Y C Y C Y C C Y C Y C Y C Y C C Y C Y C Y C Y C C Y C Y C Y C Y C C Y C Y C Y C Y C C Y C Y C Y C Y C C Y C Y C Y C Y C C Y C Y C Y C Y C C Y C", "substrate_atoms": 168, "positions_from_the_learned_potential_A": [[-7.85, 5.06, 6.58], [-8.62, 0.31, 6.94], [-8.61, 3.06, 6.94], [-8.04, 1.69, 7.64], [-6.44, 1.69, 7.84], [-6.55, 5.06, 8.27], [-10.2, 3.32, 8.71], [-10.2, 0.05, 8.71], [-8.74, 1.69, 9.15], [-8.87, 5.06, 9.67], [-7.25, 5.06, 9.79], [-6.6, 6.36, 10.53], [-6.6, 3.75, 10.53], [-7.57, 1.69, 11.1], [-10.09, 5.06, 11.8], [-9.12, 0.37, 12.43], [-9.12, 3.0, 12.43], [-9.78, 1.69, 13.17], [-6.33, 1.69, 13.21], [-6.1, 5.06, 13.81], [-7.61, 3.37, 14.25], [-7.61, 0.0, 14.25], [-9.12, 1.69, 14.68], [-8.88, 5.06, 15.29], [-5.44, 5.06, 15.33], [-6.1, 6.37, 16.07], [-6.1, 3.74, 16.07], [-5.13, 1.69, 16.7], [-7.66, 5.06, 17.38], [-8.64, 0.37, 18.01], [-8.64, 3.0, 18.01], [-7.97, 1.69, 18.75], [-6.35, 1.69, 18.8], [-6.58, 5.06, 19.4], [-10.14, 3.37, 19.83], [-10.14, 0.0, 19.83], [-8.63, 1.69, 20.27], [-8.87, 5.06, 20.87], [-7.24, 5.06, 20.92], [-6.58, 6.37, 21.65], [-6.58, 3.74, 21.65], [-7.56, 1.69, 22.28], [-10.08, 5.07, 22.89], [-9.09, 0.37, 23.63], [-9.11, 3.01, 23.58], [-9.76, 1.7, 24.31], [-6.33, 1.71, 24.4], [-6.03, 5.09, 25.02], [-7.64, 3.43, 25.34], [-7.61, 0.03, 25.41], [-9.11, 1.74, 25.84], [-8.85, 5.08, 26.65], [-5.54, 5.06, 26.57], [-6.22, 6.37, 27.3], [-6.34, 3.81, 27.28], [-5.16, 1.91, 27.75], [-2.78, 5.06, 6.58], [-3.54, 0.31, 6.94], [-3.54, 3.06, 6.94], [-2.96, 1.69, 7.64], [-1.37, 1.69, 7.84], [-1.48, 5.06, 8.27], [-5.13, 3.32, 8.71], [-5.13, 0.05, 8.71], [-3.66, 1.69, 9.15], [-3.8, 5.06, 9.67], [-2.18, 5.06, 9.79], [-1.53, 6.36, 10.53], [-1.53, 3.75, 10.53], [-2.5, 1.69, 11.1], [-5.02, 5.06, 11.8], [-4.04, 0.37, 12.43], [-4.04, 3.0, 12.43], [-4.71, 1.69, 13.17], [-1.26, 1.69, 13.21], [-1.03, 5.06, 13.81], [-2.54, 3.37, 14.25], [-2.54, 0.0, 14.25], [-4.05, 1.69, 14.68], [-3.81, 5.06, 15.29], [-0.37, 5.06, 15.33], [-1.03, 6.37, 16.07], [-1.03, 3.74, 16.07], [-0.05, 1.69, 16.7], [-2.59, 5.06, 17.38], [-3.56, 0.37, 18.01], [-3.56, 3.0, 18.01], [-2.9, 1.69, 18.75], [-1.28, 1.69, 18.8], [-1.51, 5.06, 19.4], [-5.07, 3.37, 19.83], [-5.07, 0.0, 19.83], [-3.56, 1.69, 20.27], [-3.8, 5.06, 20.87], [-2.17, 5.06, 20.92], [-1.51, 6.37, 21.65], [-1.51, 3.74, 21.65], [-2.48, 1.69, 22.28], [-4.98, 5.07, 22.92], [-4.03, 0.37, 23.66], [-4.03, 3.02, 23.66], [-4.7, 1.69, 24.33], [-1.25, 1.69, 24.62], [-1.22, 5.03, 25.04], [-2.59, 3.36, 25.57], [-2.57, 0.03, 25.72], [-4.1, 1.7, 25.86], [-3.94, 5.0, 26.86], [-0.25, 5.04, 26.36], [-0.69, 6.34, 27.24], [-0.65, 3.83, 27.4], [-15.18, 1.68, 27.71], [-12.93, 5.06, 6.58], [-13.69, 0.31, 6.94], [-13.69, 3.06, 6.94], [-13.11, 1.69, 7.64], [-11.51, 1.69, 7.84], [-11.62, 5.06, 8.27], [-0.06, 3.32, 8.71], [-0.06, 0.05, 8.71], [-13.81, 1.69, 9.15], [-13.94, 5.06, 9.67], [-12.33, 5.06, 9.79], [-11.68, 6.36, 10.53], [-11.68, 3.75, 10.53], [-12.65, 1.69, 11.1], [-15.16, 5.06, 11.8], [-14.19, 0.37, 12.43], [-14.19, 3.0, 12.43], [-14.85, 1.69, 13.17], [-11.4, 1.69, 13.21], [-11.17, 5.06, 13.81], [-12.68, 3.37, 14.25], [-12.68, 0.0, 14.25], [-14.19, 1.69, 14.68], [-13.96, 5.06, 15.29], [-10.51, 5.06, 15.33], [-11.17, 6.37, 16.07], [-11.17, 3.74, 16.07], [-10.2, 1.69, 16.7], [-12.73, 5.06, 17.38], [-13.71, 0.37, 18.01], [-13.71, 3.0, 18.01], [-13.05, 1.69, 18.75], [-11.42, 1.69, 18.8], [-11.65, 5.06, 19.4], [0.0, 3.37, 19.83], [0.0, 0.0, 19.83], [-13.71, 1.69, 20.27], [-13.94, 5.06, 20.87], [-12.31, 5.06, 20.92], [-11.65, 6.37, 21.65], [-11.65, 3.74, 21.65], [-12.63, 1.69, 22.28], [-15.21, 5.07, 22.98], [-14.24, 0.39, 23.62], [-14.25, 3.0, 23.58], [-14.85, 1.7, 24.37], [-11.37, 1.69, 24.37], [-11.0, 5.08, 24.99], [-12.63, 3.42, 25.25], [-12.65, 6.74, 25.34], [-14.06, 1.73, 25.83], [-13.93, 5.04, 25.93], [-10.47, 5.12, 26.52], [-11.17, 6.41, 27.24], [-11.21, 3.87, 27.31], [-10.35, 1.81, 27.67], [-5.85, 2.56, 39.5], [-3.94, 4.04, 39.01], [-5.85, 5.66, 38.63], [-5.84, 1.55, 37.35], [-3.94, 3.38, 36.7], [-5.85, 5.08, 36.37], [-5.85, 1.66, 36.02], [-3.94, 0.02, 35.58], [-5.85, 4.77, 35.07], [-5.88, 2.34, 33.78], [-3.92, 0.77, 33.2], [-5.84, 5.83, 32.77], [-5.97, 3.49, 31.62], [-3.93, 2.08, 31.01], [-5.84, 6.74, 30.64], [-6.0, 3.92, 30.38], [-3.99, 5.55, 29.32], [-5.82, 0.79, 29.64], [-9.65, 2.56, 39.5], [-7.75, 4.04, 39.01], [-9.65, 5.66, 38.63], [-9.65, 1.55, 37.35], [-7.75, 3.38, 36.7], [-9.65, 5.08, 36.37], [-9.65, 1.66, 36.02], [-7.75, 0.02, 35.58], [-9.65, 4.77, 35.07], [-9.66, 2.31, 33.75], [-7.78, 0.69, 33.22], [-9.65, 5.81, 32.71], [-9.73, 3.34, 31.44], [-7.75, 1.72, 30.96], [-9.61, 6.6, 30.44], [-9.72, 3.61, 30.17], [-7.63, 5.26, 28.89], [-9.34, 0.43, 29.33], [-13.45, 2.56, 39.5], [-11.55, 4.04, 39.01], [-13.46, 5.66, 38.63], [-13.45, 1.55, 37.35], [-11.55, 3.38, 36.7], [-13.45, 5.08, 36.37], [-13.46, 1.66, 36.02], [-11.55, 0.02, 35.58], [-13.46, 4.77, 35.07], [-13.41, 2.32, 33.76], [-11.55, 0.66, 33.21], [-13.49, 5.8, 32.68], [-13.39, 3.36, 31.5], [-11.58, 1.58, 30.98], [-13.49, 6.71, 30.45], [-13.58, 3.74, 30.25], [-11.69, 5.16, 29.25], [-13.59, 0.5, 29.26], [-2.04, 2.56, 39.5], [-0.14, 4.04, 39.01], [-2.05, 5.66, 38.63], [-2.04, 1.55, 37.35], [-0.14, 3.38, 36.7], [-2.04, 5.08, 36.37], [-2.04, 1.66, 36.02], [-0.14, 0.02, 35.58], [-2.04, 4.77, 35.07], [-2.0, 2.37, 33.77], [-0.16, 0.66, 33.21], [-2.1, 5.87, 32.71], [-1.89, 3.56, 31.53], [-0.09, 1.72, 31.08], [-1.99, 0.69, 29.71], [-2.44, 4.3, 30.56], [-0.32, 5.25, 29.33], [-2.85, 1.07, 28.82]], "relaxed_positions_A": [[-7.85, 5.06, 6.58], [-8.62, 0.31, 6.94], [-8.61, 3.06, 6.94], [-8.04, 1.69, 7.64], [-6.44, 1.69, 7.84], [-6.55, 5.06, 8.27], [-10.2, 3.32, 8.71], [-10.2, 0.05, 8.71], [-8.74, 1.69, 9.15], [-8.87, 5.06, 9.67], [-7.25, 5.06, 9.79], [-6.6, 6.36, 10.53], [-6.6, 3.75, 10.53], [-7.57, 1.69, 11.1], [-10.09, 5.06, 11.8], [-9.12, 0.37, 12.43], [-9.12, 3.0, 12.43], [-9.78, 1.69, 13.17], [-6.33, 1.69, 13.21], [-6.1, 5.06, 13.81], [-7.61, 3.37, 14.25], [-7.61, 0.0, 14.25], [-9.12, 1.69, 14.68], [-8.88, 5.06, 15.29], [-5.44, 5.06, 15.33], [-6.1, 6.37, 16.07], [-6.1, 3.74, 16.07], [-5.13, 1.69, 16.7], [-7.66, 5.06, 17.38], [-8.64, 0.37, 18.01], [-8.64, 3.0, 18.01], [-7.97, 1.69, 18.75], [-6.35, 1.69, 18.8], [-6.58, 5.06, 19.4], [-10.14, 3.37, 19.83], [-10.14, 0.0, 19.83], [-8.63, 1.69, 20.27], [-8.87, 5.06, 20.87], [-7.24, 5.06, 20.92], [-6.58, 6.37, 21.65], [-6.58, 3.74, 21.65], [-7.56, 1.69, 22.28], [-10.08, 5.09, 22.92], [-9.08, 0.37, 23.6], [-9.13, 3.01, 23.54], [-9.77, 1.69, 24.29], [-6.36, 1.72, 24.38], [-6.08, 5.09, 24.98], [-7.67, 3.44, 25.34], [-7.62, 0.05, 25.46], [-9.12, 1.74, 25.81], [-8.86, 5.1, 26.62], [-5.56, 5.04, 26.53], [-6.18, 6.36, 27.27], [-6.34, 3.79, 27.23], [-5.2, 1.88, 27.75], [-2.78, 5.06, 6.58], [-3.54, 0.31, 6.94], [-3.54, 3.06, 6.94], [-2.96, 1.69, 7.64], [-1.37, 1.69, 7.84], [-1.48, 5.06, 8.27], [-5.13, 3.32, 8.71], [-5.13, 0.05, 8.71], [-3.66, 1.69, 9.15], [-3.8, 5.06, 9.67], [-2.18, 5.06, 9.79], [-1.53, 6.36, 10.53], [-1.53, 3.75, 10.53], [-2.5, 1.69, 11.1], [-5.02, 5.06, 11.8], [-4.04, 0.37, 12.43], [-4.04, 3.0, 12.43], [-4.71, 1.69, 13.17], [-1.26, 1.69, 13.21], [-1.03, 5.06, 13.81], [-2.54, 3.37, 14.25], [-2.54, 0.0, 14.25], [-4.05, 1.69, 14.68], [-3.81, 5.06, 15.29], [-0.37, 5.06, 15.33], [-1.03, 6.37, 16.07], [-1.03, 3.74, 16.07], [-0.05, 1.69, 16.7], [-2.59, 5.06, 17.38], [-3.56, 0.37, 18.01], [-3.56, 3.0, 18.01], [-2.9, 1.69, 18.75], [-1.28, 1.69, 18.8], [-1.51, 5.06, 19.4], [-5.07, 3.37, 19.83], [-5.07, 0.0, 19.83], [-3.56, 1.69, 20.27], [-3.8, 5.06, 20.87], [-2.17, 5.06, 20.92], [-1.51, 6.37, 21.65], [-1.51, 3.74, 21.65], [-2.48, 1.69, 22.28], [-4.98, 5.08, 22.95], [-4.06, 0.38, 23.63], [-4.04, 3.02, 23.61], [-4.72, 1.7, 24.31], [-1.26, 1.71, 24.55], [-1.31, 5.07, 24.95], [-2.59, 3.37, 25.57], [-2.6, 0.05, 25.76], [-4.12, 1.72, 25.84], [-3.95, 4.98, 26.8], [-0.3, 5.06, 26.25], [-0.68, 6.37, 27.14], [-0.72, 3.84, 27.26], [-15.2, 1.71, 27.71], [-12.93, 5.06, 6.58], [-13.69, 0.31, 6.94], [-13.69, 3.06, 6.94], [-13.11, 1.69, 7.64], [-11.51, 1.69, 7.84], [-11.62, 5.06, 8.27], [-0.06, 3.32, 8.71], [-0.06, 0.05, 8.71], [-13.81, 1.69, 9.15], [-13.94, 5.06, 9.67], [-12.33, 5.06, 9.79], [-11.68, 6.36, 10.53], [-11.68, 3.75, 10.53], [-12.65, 1.69, 11.1], [-15.16, 5.06, 11.8], [-14.19, 0.37, 12.43], [-14.19, 3.0, 12.43], [-14.85, 1.69, 13.17], [-11.4, 1.69, 13.21], [-11.17, 5.06, 13.81], [-12.68, 3.37, 14.25], [-12.68, 0.0, 14.25], [-14.19, 1.69, 14.68], [-13.96, 5.06, 15.29], [-10.51, 5.06, 15.33], [-11.17, 6.37, 16.07], [-11.17, 3.74, 16.07], [-10.2, 1.69, 16.7], [-12.73, 5.06, 17.38], [-13.71, 0.37, 18.01], [-13.71, 3.0, 18.01], [-13.05, 1.69, 18.75], [-11.42, 1.69, 18.8], [-11.65, 5.06, 19.4], [0.0, 3.37, 19.83], [0.0, 0.0, 19.83], [-13.71, 1.69, 20.27], [-13.94, 5.06, 20.87], [-12.31, 5.06, 20.92], [-11.65, 6.37, 21.65], [-11.65, 3.74, 21.65], [-12.63, 1.69, 22.28], [-15.2, 5.08, 23.02], [-14.23, 0.4, 23.58], [-14.24, 3.0, 23.53], [-14.86, 1.72, 24.34], [-11.38, 1.68, 24.34], [-11.04, 5.12, 24.98], [-12.62, 3.43, 25.27], [-12.68, 6.77, 25.41], [-14.08, 1.76, 25.8], [-14.0, 5.04, 25.76], [-10.49, 5.14, 26.51], [-11.19, 6.41, 27.27], [-11.22, 3.87, 27.26], [-10.34, 1.83, 27.68], [-5.85, 2.6, 39.48], [-3.95, 4.07, 38.98], [-5.85, 5.7, 38.61], [-5.85, 1.58, 37.33], [-3.95, 3.41, 36.68], [-5.85, 5.11, 36.35], [-5.85, 1.69, 36.0], [-3.95, 0.06, 35.56], [-5.85, 4.8, 35.05], [-5.88, 2.34, 33.74], [-3.92, 0.73, 33.16], [-5.86, 5.81, 32.75], [-5.9, 3.5, 31.56], [-3.95, 1.91, 30.98], [-5.88, 6.67, 30.59], [-5.86, 3.88, 30.31], [-4.05, 5.41, 29.24], [-5.91, 0.76, 29.63], [-9.65, 2.6, 39.48], [-7.75, 4.07, 38.98], [-9.66, 5.7, 38.61], [-9.65, 1.58, 37.33], [-7.75, 3.41, 36.68], [-9.65, 5.11, 36.35], [-9.66, 1.69, 36.0], [-7.75, 0.06, 35.56], [-9.66, 4.8, 35.05], [-9.66, 2.34, 33.71], [-7.77, 0.73, 33.21], [-9.67, 5.81, 32.7], [-9.73, 3.42, 31.39], [-7.79, 1.76, 30.94], [-9.61, 6.62, 30.46], [-9.6, 3.66, 30.1], [-7.67, 5.22, 28.95], [-9.35, 0.44, 29.34], [-13.46, 2.6, 39.48], [-11.56, 4.07, 38.98], [-13.46, 5.7, 38.61], [-13.46, 1.58, 37.33], [-11.56, 3.41, 36.68], [-13.46, 5.11, 36.35], [-13.46, 1.69, 36.0], [-11.56, 0.06, 35.56], [-13.46, 4.8, 35.05], [-13.43, 2.34, 33.73], [-11.55, 0.7, 33.21], [-13.46, 5.83, 32.67], [-13.41, 3.42, 31.4], [-11.56, 1.56, 31.01], [-13.45, 6.74, 30.45], [-13.66, 3.74, 30.16], [-11.63, 5.1, 29.3], [-13.74, 0.41, 29.24], [-2.05, 2.6, 39.48], [-0.14, 4.07, 38.98], [-2.05, 5.7, 38.61], [-2.04, 1.58, 37.33], [-0.14, 3.41, 36.68], [-2.05, 5.11, 36.35], [-2.05, 1.69, 36.0], [-0.14, 0.06, 35.56], [-2.05, 4.8, 35.05], [-2.02, 2.34, 33.74], [-0.16, 0.7, 33.19], [-2.05, 5.85, 32.71], [-2.0, 3.55, 31.54], [-0.1, 1.68, 31.04], [-1.97, 0.6, 29.72], [-2.38, 4.18, 30.45], [-0.3, 5.33, 29.23], [-2.84, 0.87, 28.79]], "largest_force_eV_per_A": 0.06}, "notes_on_the_results": {"warnings": ["The slab of Ca₂SiO₄ carries a field, by which its levels are put 0.41 eV lower at the interface than in its middle. The values are less sure for that."]}, "run_times": ["structure search with the learned potential PET-MAD and D3 (240 atoms): 645 s on 16 vCPUs (AMD EPYC).", "r²SCAN+rVV10 potentials and edges of a bulk crystal in our DFT code (28 atoms): 15 s on 16 vCPUs (AMD EPYC).", "HSE06 band edges of a bulk crystal in our DFT code (28 atoms): 21 s on 60 vCPUs (AMD EPYC).", "r²SCAN+rVV10 relaxation of a slab in our DFT code, 2 runs (240 atoms): 9,145 to 18,462 s each on 16 vCPUs (Intel Xeon).", "r²SCAN+rVV10 single point of a slab in our DFT code (240 atoms): 1,744 s on 60 vCPUs (Intel Xeon).", "r²SCAN+rVV10 relaxation of a slab in our DFT code, 5 runs (72 to 240 atoms): 104 to 3,682 s each on 16 vCPUs (AMD EPYC, Intel Xeon).", "r²SCAN+rVV10 single point of a slab in our DFT code, 3 runs (72 to 168 atoms): 54 to 215 s each on 16 vCPUs (Intel Xeon).", "r²SCAN+rVV10 single point of a slab in our DFT code (240 atoms): 433 s on 60 vCPUs (AMD EPYC)."]}